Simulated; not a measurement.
{"reaction": "Co(acac)2 + Al(C2H5)3 → Co(C2H5)(acac) + Al(C2H5)2(acac)", "what": "Exchange of ligands in the gas: acac on Co changes places with C2H5 on the Al of Al(C2H5)3.", "abbreviations": {"acac": "acetylacetonate, C5H7O2"}, "about": "One reaction of two uncharged molecules in the gas. The first is a precursor for atomic layer or chemical vapour deposition, a fragment of one or the product of its earlier exchanges, and the other a co-reactant, etchant, by-product or radical that it may meet. Such reactions run where doses overlap, and are only analogues of those on a surface. The reaction was listed by rule, so the same pair may react faster in another way, and its molecules may never have been made. Each is taken as a monomer, though some, such as BH3 and many of Al's, dimerise. Formulas show which atoms are joined, and no multiple bonds.", "method": {"program": "PySCF 2.15.1, in Gaussian basis sets with density fitting. Elements beyond Kr have scalar-relativistic core potentials, and lighter ones no relativity.", "search": "The learned potential OrbMol-v2 searched each molecule's shapes, conformers and spins. It sought the path from random guesses with the bonds half made, and by drawing the free molecules together, and followed each saddle down on both sides. Isomers of one complex are taken to interconvert freely.", "structures": "The lowest few forms of each molecule and the lowest path's saddles were relaxed in ωB97X-D3(BJ), in def2-TZVP with def2-SVP on C and H. So were that path's intermediates, and the reactants' complex and the deepest one where the potential binds them by over 34 kJ/mol, in one whole spin. That functional also gave the harmonic vibrations (by finite differences), the dipoles, the Mayer bond orders and the Hirshfeld charges, whose free atoms are spherical, spin-restricted Hartree–Fock ones.", "energies": "Single points on those structures in def2-TZVPD, with no counterpoise correction. ωB97M-V is the main method, and each molecule has the spin that is lowest in it. Open shells are unrestricted, and so is a singlet saddle, pair's complex or molecule with a partly filled d shell, where ωB97X-D3(BJ) finds that lower. Those states were tested for stability only in that functional, from which the others start. The d⁰ molecules of Cr, Ru and Os were tested too, unless a doubt says otherwise, but are taken as open shells only where all four functionals prefer that by 8 kJ/mol or more, since exact exchange favours it. Other singlet molecules are restricted and untested. r²SCAN has no exact exchange, and usually puts barriers too low. Spin–orbit coupling is left out, but for the levels of free O, OH and halogen atoms, which are from separate first-order PBE0 runs in our DFT code.", "thermal_terms": "Ideal gases at 1 bar, of rigid rotors with unscaled harmonic vibrations, each in one conformer. The entropy of modes under about 100 cm⁻¹ is damped by Grimme's formula. All the methods share these terms."}, "known_errors": ["Against measurements on small molecules, ωB97M-V missed three of our five marks. Its reaction enthalpies are off by 7 kJ/mol on average (8%) in 27 cases with no transition metal, which passed, and by 20 (24%) in 14 with one, which missed. Its 16 rates of abstraction are off threefold on average, which passed. Its 12 other rates are off twentyfold, and their changes between like cases by 106%, which missed. The worst are its only two of transition metals: Ti(NMe2)4 with NH3 is ten million times too slow, for no known reason, and Fe(CO)4 with H2, which changes spin, 20,000 times too fast. Its 20 activation energies are off by 7 kJ/mol (42%), which missed. In that order CCSD(T), which lacks that Ti case, is off by 6%, 16%, elevenfold, eightfold and 21%. Four more cases have no calculated rate. Nearly all the rates are of silanes and germanes, and none is of Mo, W, Ru, Rh or Ir, nor of an exchange between centres, a silylation, an addition to an oxo or a transfer of O.", "In 47 random cases with a rate, most of them small, a separate search from other random starts gave one over ten times higher in 1 (2%), by 300,000 times, and over ten times lower in 2.", "DFT refines only the potential's lowest saddle for a stage, unless that fails. "], "molecules": {"Co(acac)2": {"spin": "quartet", "reacting_bonds": ["Co–O 1.95 Å, order 0.48; summed over that group's 2 donor atoms, 0.97"], "charges_e": ["Co +0.43"], "dipole_D": 0.01, "symmetry_number": 4}, "Al(C2H5)3": {"spin": "singlet", "reacting_bonds": ["Al–C 1.96 Å, order 1.03"], "charges_e": ["Al +0.57"], "dipole_D": 0.0, "symmetry_number": 3}, "Co(C2H5)(acac)": {"spin": "quartet", "other_spins_over_it_kJ_mol": {"doublet": {"ωB97M-V": 37.4, "PW6B95-D3(BJ)": 32.6, "PBE0-D3(BJ)": 46.0, "r²SCAN-D4": 13.9}}, "reacting_bonds": ["Co–C 1.98 Å, order 1.01"], "charges_e": ["Co +0.43"], "dipole_D": 3.36, "symmetry_number": 1}, "Al(C2H5)2(acac)": {"spin": "singlet", "reacting_bonds": ["Al–O 1.85 Å, order 0.67; summed over that group's 2 donor atoms, 1.35"], "charges_e": ["Al +0.49"], "dipole_D": 4.34, "symmetry_number": 2}}, "reaction_enthalpy_at_298_K_kJ_mol": {"ωB97M-V": -52.7, "PW6B95-D3(BJ)": -54.9, "PBE0-D3(BJ)": -53.1, "r²SCAN-D4": -61.8, "range": "9.1 kJ/mol, 16% of their mean size", "signs": "agree"}, "of_which_zero_point_kJ_mol": 2.0, "reaction_entropy_at_298_K_J_mol_K": 4.8, "ωB97M-V_reaction_free_energy_at_1_bar_kJ_mol": {"100 °C": -54.7, "200 °C": -55.4, "300 °C": -56.2, "400 °C": -57.0}, "paths": [{"whole_spin": "quartet", "tries": 272, "path": "The lowest found, which DFT didn't confirm whole, so it has no rate. A lower one may exist.", "stages": [{"no_barrier": "On the potential the free reactants can fall together into an intermediate with both the old and the new bonds with no barrier. ωB97X-D3(BJ) single points at 19 places on that approach, from +7 to -103 kJ/mol over those molecules in their lowest spins, show none over 4 kJ/mol, though one between two of them wouldn't show, and that functional and basis tend to bind more than ωB97M-V does."}, {"no_saddle_in_DFT": "The potential has one between an intermediate with both the old and the new bonds and the products' complex. Its run crashed, or ran out of time or memory."}], "lowest_complexes_found": [{"what": "the products' complex", "enthalpy_over_the_free_reactants_at_298_K_kJ_mol": {"ωB97M-V": -130.6, "PW6B95-D3(BJ)": -128.7, "PBE0-D3(BJ)": -119.8, "r²SCAN-D4": -135.4, "range": "15.6 kJ/mol, 12% of their mean size", "signs": "agree"}, "entropy_at_298_K_J_mol_K": -194.2, "parting": ["Co–O 2.12 Å, order 0.21", "Al–C 4.87 Å, order 0.00"], "forming": ["Co–C 2.00 Å, order 0.97", "Al–O 1.89 Å, order 0.63; summed over that group's 2 donor atoms, 1.17"], "charge_on_the_first_reactants_atoms_e": 0.24, "spin_on_them": 2.86}, {"what": "an intermediate with both the old and the new bonds", "enthalpy_over_the_free_reactants_at_298_K_kJ_mol": {"ωB97M-V": -106.9, "PW6B95-D3(BJ)": -106.4, "PBE0-D3(BJ)": -98.1, "r²SCAN-D4": -103.6, "range": "8.8 kJ/mol, 8% of their mean size", "signs": "agree"}, "entropy_at_298_K_J_mol_K": -198.2, "parting": ["Co–O 2.02 Å, order 0.43; summed over that group's 2 donor atoms, 0.61", "Al–C 2.09 Å, order 0.66"], "forming": ["Co–C 2.24 Å, order 0.43", "Al–O 1.85 Å, order 0.55"], "other_bonds_between_the_two": ["Co–Al 2.75 Å, order 0.13"], "charge_on_the_first_reactants_atoms_e": 0.14, "spin_on_them": 2.91}, {"what": "the reactants' complex", "enthalpy_over_the_free_reactants_at_298_K_kJ_mol": {"ωB97M-V": -102.4, "PW6B95-D3(BJ)": -103.3, "PBE0-D3(BJ)": -92.7, "r²SCAN-D4": -97.0, "range": "10.6 kJ/mol, 11% of their mean size", "signs": "agree"}, "entropy_at_298_K_J_mol_K": -204.7, "parting": ["Co–O 1.99 Å, order 0.46; summed over that group's 2 donor atoms, 0.78", "Al–C 2.00 Å, order 0.92"], "forming": ["Co–C 2.86 Å, order 0.11", "Al–O 1.95 Å, order 0.39"], "charge_on_the_first_reactants_atoms_e": 0.28, "spin_on_them": 2.97}]}], "run_times": ["search over shapes, conformers and spins, with the learned potential OrbMol-v2, 2 runs (29 atoms): 95 to 114 s each on 16 vCPUs (AMD EPYC, Intel Xeon).", "ωB97X-D3(BJ) relaxations and vibrations, and single points in four functionals, in PySCF, 2 runs (29 atoms): 1,749 to 11,269 s each on 16 vCPUs (AMD EPYC, Intel Xeon).", "search over shapes, conformers and spins, with the learned potential OrbMol-v2, 2 runs (22 atoms): 88 to 98 s each on 4 vCPUs (AMD EPYC, Intel Xeon).", "ωB97X-D3(BJ) relaxations and vibrations, and single points in four functionals, in PySCF, 2 runs (22 atoms): 856 to 11,225 s each on 8 vCPUs (AMD EPYC).", "search for a reaction's path, with the learned potential OrbMol-v2 (51 atoms): 5,598 s on 16 vCPUs (AMD EPYC).", "ωB97X-D3(BJ) single points along a path, in PySCF (51 atoms): 28,236 s on 32 vCPUs (AMD EPYC).", "a saddle search in PySCF, with no result as it passed its time limit: 60,004 s on 32 vCPUs (AMD EPYC).", "a saddle search in PySCF, with no result as it passed its time limit: 60,004 s on 60 vCPUs (AMD EPYC).", "ωB97X-D3(BJ) relaxation of a complex, its vibrations, and single points in four functionals, in PySCF, 3 runs (51 atoms): 41,280 to 51,037 s each on 32 vCPUs (AMD EPYC).", "search for a reaction's path, with the learned potential OrbMol-v2 (51 atoms): 3,869 s on 32 vCPUs (AMD EPYC)."]}